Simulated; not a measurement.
{"material": "C2/c SrSiO₃(10-1) on Fm-3m CaO(100)", "family": "junctions of semiconductors and insulators", "design": {"substrate": "CaO", "film": "SrSiO3", "fit": 1}, "method": "One abrupt interface between two stoichiometric slabs in vacuum, at 0 K, with the film strained to the substrate. Indices are on the axes of each space group's standard setting. Each crystal was relaxed beforehand in r²SCAN+rVV10 in VASP. The learned potential PET-MAD ranked its faces and endings, and with D3 chose the arrangement, and but for magnetic metals and some other magnets set the film's thinning and inner displacements and each slab's far face, which DFT holds as they are. r²SCAN+rVV10 in our DFT code (PAW, 480 eV, dipole correction) relaxed up to 6 Å on each side of the interface, and the same atoms of each slab alone, for up to three pairs of endings. The values are those of the pair with the highest work of separation less the cost of its two cuts, which is the potential's less what the bare slabs gain in DFT. Band edges are those of the unstrained bulk crystals in HSE06, plus any spin–orbit shift from r²SCAN in VASP, lined up by the atoms' potentials in each slab's middle, and followed to the interface along any field there.", "check_against_measurements": {"summary": "The valence offsets were compared with published measurements on 103 pairs, whatever face was measured, and the conduction offsets on 40, many of them derived from measured gaps. They were 0.91 and 0.93 eV off (root mean square). Half of the valence offsets were within 0.38 eV, but 19 missed by over 1 eV, and the worst by 3.9 eV. Sorted afterwards, those with a face that is said to be made neutral by a partly filled plane, or with a warning of a field, did no better than predicting no change, and those with a gap of over 6 eV were about 1.2 eV off. The work and the dipole are unchecked. About a fifth of the library was added after this comparison: most of its magnets, ordered alloys and semimetals, every crystal of over 24 atoms, and those with Pr, Nd or a noble gas.", "properties": {"valence offset": {"bar": "missed, with a mean error in a change of 0.92 eV, against a bar of 0.35 and 1.76 for predicting no change", "least_change_taken_as_resolved": "0.95 eV"}, "conduction offset": {"bar": "missed, with a mean error in a change of 0.70 eV, against a bar of 0.35 and 1.42 for predicting no change", "least_change_taken_as_resolved": "0.95 eV"}}}, "known_limit": "Our DFT code often warns that a k-mesh, which is shifted off Γ, lacks the crystal's symmetry. For 107 bulk crystals with that warning, the HSE06 gaps were within 0.1 eV of VASP's. Its effect on the slabs is untested.", "warnings": ["Only those faces of SrSiO₃ that have small cells were tried, so it may have one of lower energy.", "Nothing tests how far the two crystals would react in time, or whether this interface could be grown. Other faces, endings or oxygen contents can give very different values."], "substrate": {"formula": "CaO", "space_group": "Fm-3m", "lattice_lengths_A": [4.793, 4.793, 4.793], "face": "(100)", "cells_in_the_ending": 1, "outer_planes_before_relaxing": "CaO, CaO at 2.4 Å", "on_the_relaxed_bare_face": "each element's outermost atom lies at a depth of 0.0 Å for Ca and 0.0 Å for O", "hse06_gap_eV": 5.31, "r2scan_rvv10_gap_without_spin_orbit_coupling_eV": 4.16, "spin_orbit_coupling_included": false, "bare_ionisation_energy_eV": 5.2, "bare_electron_affinity_eV": -0.12}, "film": {"formula": "SrSiO3", "space_group": "C2/c", "lattice_lengths_A": [12.29, 7.119, 10.878], "face": "(10-1)", "cells_in_the_ending": 1, "outer_planes_before_relaxing": "O₂, Sr₂ at 1.0 Å, Si₂O₂ at 1.5 Å, O₄ at 1.7 Å", "on_the_relaxed_bare_face": "each element's outermost atom lies at a depth of 0.0 Å for O, 0.9 Å for Sr and 1.2 Å for Si", "note": "The lattice lengths are the unstrained crystal's, and the bare levels the strained film's.", "hse06_gap_eV": 6.46, "r2scan_rvv10_gap_without_spin_orbit_coupling_eV": 5.24, "spin_orbit_coupling_included": true, "bare_ionisation_energy_eV": 7.89, "bare_electron_affinity_eV": 1.43}, "fit": "1 cell of SrSiO₃(10-1) on 8 of CaO(100), with [010] along [011], in 91.9 Å² and 248 atoms; the film is strained by +3.6% and −4.8% in the plane and +1.1% along its normal", "values": {"valence_offset_eV": -1.92, "conduction_offset_eV": -0.78, "work_of_separation_J_per_m2": 0.56, "shortest_distance_across_A": 2.26, "interface_dipole_eV": 0.77, "alignment": "staggered (type II), with the lower conduction edge in SrSiO₃ and the higher valence edge in CaO"}, "standard_errors": {}, "definitions": {"valence_offset_eV": "The film's valence edge less the substrate's.", "conduction_offset_eV": "The film's conduction edge less the substrate's.", "work_of_separation_J_per_m2": "The energy to part the interface into two relaxed slabs, with the film still strained.", "shortest_distance_across_A": "The shortest distance between an atom of the substrate and one of the film.", "interface_dipole_eV": "How far joining raises the film's levels against the substrate's, from where a common vacuum level puts them."}, "search": ["the learned potential PET-MAD, with D3's dispersion, relaxed 32 placings, and has a work of separation of 0.66 J/m² for this one", "CaO ends, before relaxing and in one cell of its face, in CaO, CaO at 2.4 Å", "SrSiO₃ ends, before relaxing and in one cell of its face, in O₂, Sr₂ at 1.0 Å, Si₂O₂ at 1.5 Å, O₄ at 1.7 Å"], "other_endings": [], "bonding": "shortest distance across 2.26 Å (O–Ca, the film's atom first); contacts within 1.17 times their covalent radii and 0.7 Å of both atoms' shortest: O–Ca 2.2 per nm² at 2.26 Å, Sr–O 2.2 per nm² at 2.56 Å", "structure": {"cell_A": [[6.778, 0.0, 0.0], [0.0, 13.557, 0.0], [0.0, 0.0, 51.2]], "symbols": "Ca O Ca O Ca O Ca O Ca O Ca O Ca O Ca O Ca O Ca O Ca O Ca O Ca O Ca O Ca O Ca O Ca O Ca O Ca O Ca O Ca O Ca O Ca O Ca O Ca O Ca O Ca O Ca O Ca O Ca O Ca O Ca O Ca O Ca O Ca O Ca O Ca O Ca O Ca O Ca O Ca O Ca O Ca O Ca O Ca O Ca O Ca O Ca O Ca O Ca O Ca O Ca O Ca O Ca O Ca O Ca O Ca O Ca O Ca O Ca O Ca O Ca O Ca O Ca O O O Sr Sr Si Si O O O O O O Sr Sr Si Si O O O O O O O O Si Si Sr Sr O O O O Sr Sr Si Si O O O O O O Sr Sr Si Si O O O O O O O O Si Si Sr Sr O O O O Sr Sr Si Si O O O O O O Sr Sr Si Si O O O O O O O O Si Si Sr Sr O O O O Sr Sr Si Si O O O O O O Sr Sr Si Si O O O O O O O O Si Si Sr Sr O O", "substrate_atoms": 128, "positions_from_the_learned_potential_A": [[1.7, 1.69, 6.56], [6.78, 13.55, 6.59], [0.0, 13.56, 8.93], [1.69, 1.69, 8.94], [1.69, 1.69, 11.32], [0.0, 13.56, 11.32], [0.0, 13.56, 13.72], [1.69, 1.69, 13.72], [1.69, 1.69, 16.11], [0.0, 13.56, 16.11], [-0.0, 13.56, 18.51], [1.69, 1.69, 18.51], [1.71, 1.69, 20.88], [0.0, 13.54, 20.9], [0.04, 0.05, 23.29], [1.69, 1.71, 23.17], [1.7, 5.08, 6.56], [6.78, 3.39, 6.59], [0.0, 3.39, 8.93], [1.69, 5.08, 8.94], [1.69, 5.08, 11.32], [0.0, 3.39, 11.32], [0.0, 3.39, 13.72], [1.69, 5.08, 13.72], [1.69, 5.08, 16.11], [0.0, 3.39, 16.11], [0.0, 3.39, 18.51], [1.69, 5.08, 18.51], [1.7, 5.08, 20.93], [0.01, 3.42, 20.88], [0.04, 3.36, 23.23], [1.71, 5.06, 23.27], [1.7, 8.47, 6.56], [6.78, 6.78, 6.59], [0.0, 6.78, 8.93], [1.69, 8.47, 8.94], [1.69, 8.47, 11.32], [0.0, 6.78, 11.32], [0.0, 6.78, 13.72], [1.69, 8.47, 13.72], [1.69, 8.47, 16.11], [0.0, 6.78, 16.11], [0.0, 6.78, 18.51], [1.69, 8.47, 18.51], [1.68, 8.47, 20.88], [6.77, 6.76, 20.87], [0.01, 6.82, 23.29], [1.7, 8.49, 23.17], [1.7, 11.86, 6.56], [6.78, 10.16, 6.59], [0.0, 10.17, 8.93], [1.69, 11.86, 8.94], [1.69, 11.86, 11.32], [0.0, 10.17, 11.32], [0.0, 10.17, 13.72], [1.69, 11.86, 13.72], [1.69, 11.86, 16.11], [0.0, 10.17, 16.11], [0.0, 10.17, 18.51], [1.69, 11.86, 18.51], [1.69, 11.86, 20.93], [6.77, 10.18, 20.89], [6.77, 10.1, 23.33], [1.69, 11.84, 23.27], [5.08, 1.69, 6.56], [3.39, 13.55, 6.59], [3.39, 13.56, 8.93], [5.08, 1.69, 8.94], [5.08, 1.69, 11.32], [3.39, 13.56, 11.32], [3.39, -0.0, 13.72], [5.08, 1.69, 13.72], [5.08, 1.69, 16.11], [3.39, 13.56, 16.11], [3.39, 13.56, 18.51], [5.08, 1.69, 18.51], [5.09, 1.69, 20.88], [3.4, 13.54, 20.87], [3.38, 0.04, 23.29], [5.16, 1.75, 23.1], [5.08, 5.08, 6.56], [3.39, 3.39, 6.59], [3.39, 3.39, 8.93], [5.08, 5.08, 8.94], [5.08, 5.08, 11.32], [3.39, 3.39, 11.32], [3.39, 3.39, 13.72], [5.08, 5.08, 13.72], [5.08, 5.08, 16.11], [3.39, 3.39, 16.11], [3.39, 3.39, 18.51], [5.08, 5.08, 18.51], [5.08, 5.08, 20.93], [3.4, 3.4, 20.89], [3.4, 3.33, 23.33], [5.06, 5.06, 23.47], [5.08, 8.47, 6.56], [3.39, 6.78, 6.59], [3.39, 6.78, 8.93], [5.08, 8.47, 8.94], [5.08, 8.47, 11.32], [3.39, 6.78, 11.32], [3.39, 6.78, 13.72], [5.08, 8.47, 13.72], [5.08, 8.47, 16.11], [3.39, 6.78, 16.11], [3.39, 6.78, 18.51], [5.08, 8.47, 18.51], [5.08, 8.47, 20.88], [3.39, 6.76, 20.9], [3.35, 6.83, 23.29], [5.01, 8.53, 23.11], [5.08, 11.86, 6.56], [3.39, 10.16, 6.59], [3.39, 10.17, 8.93], [5.08, 11.86, 8.94], [5.08, 11.86, 11.32], [3.39, 10.17, 11.32], [3.39, 10.17, 13.72], [5.08, 11.86, 13.72], [5.08, 11.86, 16.11], [3.39, 10.17, 16.11], [3.39, 10.17, 18.51], [5.08, 11.86, 18.51], [5.09, 11.86, 20.93], [3.39, 10.2, 20.88], [3.36, 10.14, 23.23], [5.11, 11.83, 23.47], [2.42, 8.58, 44.63], [0.96, 1.81, 44.64], [1.84, 3.85, 43.7], [1.55, 10.63, 43.7], [2.97, 7.77, 43.42], [0.42, 0.99, 43.42], [5.54, 1.06, 43.2], [4.63, 7.84, 43.21], [6.26, 9.98, 42.96], [3.91, 3.2, 42.97], [2.65, 6.21, 43.08], [0.75, 12.99, 43.09], [5.18, 12.17, 42.07], [5.0, 5.39, 42.07], [4.57, 1.96, 42.22], [5.6, 8.74, 42.22], [0.99, 1.86, 42.06], [2.4, 8.64, 42.06], [0.67, 4.41, 41.45], [2.73, 11.19, 41.45], [3.81, 0.83, 41.36], [6.35, 7.6, 41.36], [4.67, 9.53, 41.07], [5.5, 2.75, 41.07], [0.36, 2.91, 40.95], [3.03, 9.69, 40.95], [1.6, 6.63, 40.6], [1.79, 13.41, 40.6], [6.1, 12.59, 39.94], [4.07, 5.81, 39.94], [0.73, 2.31, 39.52], [2.67, 9.09, 39.52], [5.13, 8.18, 38.93], [5.04, 1.4, 38.93], [6.43, 11.86, 38.56], [3.74, 5.09, 38.56], [2.09, 5.2, 38.38], [1.31, 11.98, 38.38], [2.99, 0.39, 38.25], [0.41, 7.16, 38.25], [6.07, 10.36, 38.17], [4.1, 3.58, 38.17], [1.7, 2.67, 37.34], [1.7, 9.45, 37.34], [1.11, 6.06, 37.34], [2.29, 12.84, 37.34], [4.35, 6.06, 37.34], [5.83, 12.84, 37.34], [4.11, 8.54, 36.52], [6.07, 1.76, 36.52], [0.41, 4.96, 36.44], [2.99, 11.73, 36.44], [1.31, 0.14, 36.31], [2.09, 6.92, 36.31], [3.74, 7.03, 36.13], [6.43, 0.25, 36.13], [5.04, 10.72, 35.76], [5.13, 3.95, 35.76], [2.71, 3.05, 35.14], [0.69, 9.84, 35.14], [4.08, 6.32, 34.74], [6.09, 13.1, 34.74], [1.74, 12.21, 34.13], [1.65, 5.44, 34.13], [3.04, 2.34, 33.75], [0.35, 9.12, 33.75], [5.48, 9.23, 33.57], [4.7, 2.46, 33.58], [6.38, 4.42, 33.45], [3.8, 11.2, 33.45], [2.68, 0.84, 33.36], [0.72, 7.62, 33.36], [5.09, 6.71, 32.54], [5.09, 13.49, 32.54], [4.5, 10.1, 32.54], [5.68, 3.32, 32.54], [0.96, 10.1, 32.54], [2.44, 3.32, 32.54], [0.72, 12.57, 31.71], [2.68, 5.79, 31.72], [3.8, 9.0, 31.63], [6.38, 2.21, 31.63], [4.7, 4.18, 31.51], [5.48, 10.96, 31.51], [0.35, 11.07, 31.33], [3.04, 4.29, 31.33], [1.65, 1.17, 30.97], [1.74, 7.95, 30.97], [6.13, 6.99, 30.37], [4.05, 0.22, 30.36], [0.67, 10.38, 29.92], [2.73, 3.6, 29.92], [5.17, 2.76, 29.38], [5.0, 9.55, 29.37], [6.47, 6.46, 28.91], [3.71, 13.24, 28.91], [2.05, 13.31, 28.74], [1.34, 6.53, 28.74], [3.05, 8.47, 28.69], [0.34, 1.7, 28.68], [6.12, 4.98, 28.35], [4.06, 11.76, 28.34], [1.58, 10.85, 27.76], [1.81, 4.07, 27.76], [1.04, 0.62, 27.73], [2.36, 7.4, 27.73], [4.25, 0.9, 27.91], [5.92, 7.67, 27.91], [4.0, 3.08, 26.43], [6.17, 9.86, 26.44], [0.33, 13.01, 26.91], [3.06, 6.23, 26.91], [1.43, 8.38, 26.78], [1.96, 1.6, 26.77], [3.59, 1.52, 26.5], [6.58, 8.3, 26.51], [5.0, 5.27, 26.04], [5.17, 12.05, 26.03], [3.91, 0.43, 25.42], [6.26, 7.21, 25.42]], "relaxed_positions_A": [[1.7, 1.69, 6.56], [6.78, 13.55, 6.59], [0.0, 13.56, 8.93], [1.69, 1.69, 8.94], [1.69, 1.69, 11.32], [0.0, 13.56, 11.32], [0.0, 13.56, 13.72], [1.69, 1.69, 13.72], [1.69, 1.69, 16.11], [0.0, 13.56, 16.11], [0.0, 13.56, 18.51], [1.69, 1.69, 18.51], [1.71, 1.69, 20.88], [-0.0, 13.54, 20.92], [0.04, 0.06, 23.28], [1.69, 1.72, 23.18], [1.7, 5.08, 6.56], [6.78, 3.39, 6.59], [0.0, 3.39, 8.93], [1.69, 5.08, 8.94], [1.69, 5.08, 11.32], [0.0, 3.39, 11.32], [0.0, 3.39, 13.72], [1.69, 5.08, 13.72], [1.69, 5.08, 16.11], [0.0, 3.39, 16.11], [0.0, 3.39, 18.51], [1.69, 5.08, 18.51], [1.7, 5.1, 20.91], [0.0, 3.42, 20.89], [0.03, 3.37, 23.2], [1.7, 5.08, 23.25], [1.7, 8.47, 6.56], [6.78, 6.78, 6.59], [0.0, 6.78, 8.93], [1.69, 8.47, 8.94], [1.69, 8.47, 11.32], [0.0, 6.78, 11.32], [0.0, 6.78, 13.72], [1.69, 8.47, 13.72], [1.69, 8.47, 16.11], [0.0, 6.78, 16.11], [0.0, 6.78, 18.51], [1.69, 8.47, 18.51], [1.68, 8.47, 20.88], [6.76, 6.77, 20.9], [0.01, 6.83, 23.33], [1.7, 8.5, 23.18], [1.7, 11.86, 6.56], [6.78, 10.16, 6.59], [0.0, 10.17, 8.93], [1.69, 11.86, 8.94], [1.69, 11.86, 11.32], [0.0, 10.17, 11.32], [0.0, 10.17, 13.72], [1.69, 11.86, 13.72], [1.69, 11.86, 16.11], [0.0, 10.17, 16.11], [0.0, 10.17, 18.51], [1.69, 11.86, 18.51], [1.69, 11.87, 20.91], [6.77, 10.19, 20.91], [6.78, 10.12, 23.27], [1.69, 11.86, 23.25], [5.08, 1.69, 6.56], [3.39, 13.55, 6.59], [3.39, 13.56, 8.93], [5.08, 1.69, 8.94], [5.08, 1.69, 11.32], [3.39, 13.56, 11.32], [3.39, 0.0, 13.72], [5.08, 1.69, 13.72], [5.08, 1.69, 16.11], [3.39, 13.56, 16.11], [3.39, 13.56, 18.51], [5.08, 1.69, 18.51], [5.09, 1.7, 20.88], [3.4, 13.55, 20.9], [3.38, 0.05, 23.33], [5.15, 1.75, 23.11], [5.08, 5.08, 6.56], [3.39, 3.39, 6.59], [3.39, 3.39, 8.93], [5.08, 5.08, 8.94], [5.08, 5.08, 11.32], [3.39, 3.39, 11.32], [3.39, 3.39, 13.72], [5.08, 5.08, 13.72], [5.08, 5.08, 16.11], [3.39, 3.39, 16.11], [3.39, 3.39, 18.51], [5.08, 5.08, 18.51], [5.08, 5.09, 20.91], [3.4, 3.41, 20.91], [3.39, 3.34, 23.28], [5.05, 5.06, 23.52], [5.08, 8.47, 6.56], [3.39, 6.78, 6.59], [3.39, 6.78, 8.93], [5.08, 8.47, 8.94], [5.08, 8.47, 11.32], [3.39, 6.78, 11.32], [3.39, 6.78, 13.72], [5.08, 8.47, 13.72], [5.08, 8.47, 16.11], [3.39, 6.78, 16.11], [3.39, 6.78, 18.51], [5.08, 8.47, 18.51], [5.08, 8.47, 20.88], [3.39, 6.77, 20.92], [3.35, 6.84, 23.28], [5.01, 8.53, 23.12], [5.08, 11.86, 6.56], [3.39, 10.16, 6.59], [3.39, 10.17, 8.93], [5.08, 11.86, 8.94], [5.08, 11.86, 11.32], [3.39, 10.17, 11.32], [3.39, 10.17, 13.72], [5.08, 11.86, 13.72], [5.08, 11.86, 16.11], [3.39, 10.17, 16.11], [3.39, 10.17, 18.51], [5.08, 11.86, 18.51], [5.09, 11.87, 20.91], [3.39, 10.2, 20.89], [3.36, 10.15, 23.2], [5.11, 11.84, 23.52], [2.42, 8.55, 44.71], [0.96, 1.77, 44.71], [1.84, 3.82, 43.77], [1.55, 10.6, 43.77], [2.97, 7.73, 43.49], [0.42, 0.95, 43.49], [5.54, 1.02, 43.28], [4.63, 7.8, 43.28], [6.26, 9.95, 43.04], [3.91, 3.16, 43.04], [2.65, 6.17, 43.16], [0.75, 12.95, 43.16], [5.17, 12.13, 42.15], [5.0, 5.35, 42.14], [4.57, 1.92, 42.29], [5.6, 8.7, 42.3], [0.99, 1.82, 42.14], [2.4, 8.6, 42.13], [0.67, 4.37, 41.52], [2.72, 11.15, 41.53], [3.81, 0.79, 41.43], [6.35, 7.57, 41.44], [4.67, 9.49, 41.15], [5.5, 2.71, 41.15], [0.36, 2.87, 41.02], [3.03, 9.65, 41.02], [1.6, 6.59, 40.68], [1.79, 13.37, 40.68], [6.1, 12.55, 40.01], [4.07, 5.77, 40.01], [0.73, 2.27, 39.59], [2.67, 9.05, 39.59], [5.13, 8.14, 39.01], [5.04, 1.36, 39.0], [6.43, 11.83, 38.63], [3.74, 5.05, 38.63], [2.09, 5.16, 38.45], [1.31, 11.94, 38.45], [2.99, 0.35, 38.32], [0.41, 7.12, 38.32], [6.07, 10.32, 38.24], [4.1, 3.55, 38.24], [1.7, 2.63, 37.42], [1.7, 9.41, 37.42], [1.11, 6.02, 37.42], [2.29, 12.8, 37.42], [4.35, 6.02, 37.42], [5.83, 12.8, 37.42], [4.1, 8.5, 36.59], [6.07, 1.72, 36.59], [0.4, 4.92, 36.51], [2.99, 11.7, 36.51], [1.31, 0.11, 36.38], [2.09, 6.89, 36.38], [3.74, 7.0, 36.21], [6.43, 0.22, 36.21], [5.04, 10.69, 35.83], [5.13, 3.91, 35.83], [2.71, 3.02, 35.22], [0.69, 9.8, 35.22], [4.08, 6.28, 34.82], [6.09, 13.06, 34.82], [1.74, 12.17, 34.2], [1.65, 5.4, 34.2], [3.04, 2.31, 33.83], [0.35, 9.09, 33.82], [5.48, 9.19, 33.65], [4.7, 2.42, 33.65], [6.38, 4.38, 33.52], [3.79, 11.16, 33.52], [2.68, 0.8, 33.44], [0.71, 7.58, 33.44], [5.09, 6.67, 32.61], [5.09, 13.45, 32.61], [4.5, 10.06, 32.61], [5.67, 3.28, 32.61], [0.96, 10.06, 32.61], [2.44, 3.28, 32.61], [0.71, 12.54, 31.79], [2.68, 5.76, 31.79], [3.79, 8.96, 31.71], [6.38, 2.18, 31.71], [4.7, 4.14, 31.58], [5.48, 10.92, 31.58], [0.35, 11.03, 31.4], [3.04, 4.25, 31.4], [1.65, 1.14, 31.01], [1.74, 7.92, 31.01], [6.14, 6.92, 30.47], [4.03, 0.14, 30.47], [0.68, 10.31, 30.01], [2.71, 3.54, 30.01], [5.16, 2.73, 29.39], [5.01, 9.51, 29.39], [6.47, 6.38, 29.0], [3.7, 13.16, 29.0], [2.04, 13.25, 28.84], [1.35, 6.47, 28.84], [3.05, 8.41, 28.77], [0.34, 1.63, 28.77], [6.12, 4.91, 28.44], [4.05, 11.69, 28.44], [1.59, 10.78, 27.87], [1.8, 4.01, 27.86], [1.04, 0.56, 27.81], [2.36, 7.34, 27.81], [4.26, 0.8, 28.0], [5.92, 7.58, 28.0], [4.04, 3.04, 26.66], [6.13, 9.82, 26.66], [0.33, 12.94, 26.99], [3.06, 6.16, 26.99], [1.42, 8.32, 26.86], [1.98, 1.54, 26.86], [3.62, 1.48, 26.61], [6.55, 8.26, 26.61], [5.01, 5.23, 26.07], [5.16, 12.01, 26.07], [3.96, 0.45, 25.47], [6.21, 7.23, 25.47]], "largest_force_eV_per_A": 0.038}, "run_times": ["structure search with the learned potential PET-MAD and D3 (248 atoms): 508 s on 16 vCPUs (Intel Xeon).", "r²SCAN+rVV10 potentials and edges of a bulk crystal in our DFT code, 2 runs (2 to 30 atoms): 4 to 16 s each on 16 vCPUs (AMD EPYC).", "HSE06 band edges of a bulk crystal in our DFT code (2 atoms): 9 s on 16 vCPUs (AMD EPYC).", "HSE06 band edges of a bulk crystal in our DFT code (30 atoms): 9 s on 60 vCPUs (AMD EPYC).", "r²SCAN+rVV10 relaxation of a slab in our DFT code, 3 runs (120 to 248 atoms): 105 to 2,044 s each on 16 vCPUs (AMD EPYC, Intel Xeon).", "r²SCAN+rVV10 single point of a slab in our DFT code, 3 runs (120 to 248 atoms): 52 to 559 s each on 16 vCPUs (AMD EPYC, Intel Xeon)."]}